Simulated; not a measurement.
{"property": "how strain changes a point defect's energies", "host": "wurtzite GaN", "formula": "GaN", "defect": "B on a site of Ga paired with a vacancy of N", "symbol": "B_Ga–v_N", "method": "Plane-wave PAW DFT, in a supercell of 156 sites with one k-point away from Γ, Gaussian smearing of 0.01 eV and no symmetry, at 0 K and without vibrations, dispersion or spin–orbit coupling. Each charge starts from its own lowest site, structure and spin, which a search of many sites, rebonded shapes and random moves had found in r²SCAN and HSE06, without strain and with an older build. HSE06 relaxed the atoms to 0.005 eV/Å without strain, and to 0.01 at each strain of the series. DD-r²SCAN and r²SCAN each moved the atoms again, without strain. Each method has its own lattice and elastic constants, and its cutoff's middle is 510 eV in HSE06, 570 eV in DD-r²SCAN and 570 eV in r²SCAN. DD-r²SCAN is a dielectric-dependent global hybrid on r²SCAN, whose 18.4% of exact exchange is the inverse of r²SCAN's optical permittivity. G₀W₀ gives only the slope of the host's gap, on r²SCAN's orbitals and lattice and among 6×6×2 k-points, and warned that its gap or screening isn't converged. Each relaxed cell was searched for lower electronic states. A strained one starts from the unstrained structure and magnetic order, so another form may come lower under strain. Dipoles come from the stress less the perfect supercell's, averaged over the defect's own symmetry. Charged formation energies have Kumagai and Oba's correction, with r²SCAN's static permittivity and its slope in the strain. Their dipoles take the band edge's own slope, in place of the program's estimated offset.", "known_error": "Against measurements, and as a share of their mean size, HSE06 missed the volumes of 12 dopants in Si, Ge, GaAs and diamond by 20% on average, the pressure shifts of 16 levels in Si, Ge, GaAs and InP by 19%, and the traceless dipoles of 6 defects in Si and diamond by 26%, with every clear sign right. Most of those levels' shifts are largely the band's own. No other host was checked, and so no oxide or nitride.", "definitions": "Strain and stress are positive in tension. The conventional cell's a lies along x and its b in the plane of x and y, and tensors are listed as xx, yy, zz, yz, xz and xy. The elastic dipole is minus the formation energy's slope in the strain, with the atoms' chemical potentials fixed. The relaxation volume is that energy's slope in the pressure, where 1 Å³ is 6.24 meV/GPa. It's the crystal's change of volume at a fixed number of sites. An atom's listed neighbours are only its nearest, and may leave out bonds that are over about a tenth longer. So these volumes and the series leave out the new site that a vacancy's atom may take elsewhere, which its formation volume and enthalpy would include. A charged defect's values depend on where its electrons go, and have the Fermi level tied to the valence band's top unless they name the conduction band. Where a strain splits either edge, dipoles and slopes take its mean, while the series takes the highest valence state and the lowest conduction one. Under biaxial strain the crystal is a film on the named plane with a free face, and under uniaxial stress a bar along the named direction with free sides, both by linear elasticity. Slopes are for the printed orientation under each equivalent plane or direction. The series takes at each sign the one that lowers the energy most, as if the defect could turn. Each charge is oriented and turned by itself, so the difference of two charges' printed slopes needn't be a level's. The values hold only for the printed form and its copies under the host's symmetry. Any form on an unlike site or along an unlike bond (basal instead of along c, or the reverse) wasn't strained, though it can lie close in energy and have slopes of the other sign.", "notes": [], "host_crystal": {"space_group": "P6_3mc", "a_b_c_Å": {"HSE06": [3.185, 3.185, 5.178], "DD-r²SCAN": [3.171, 3.171, 5.157], "r²SCAN": [3.184, 3.184, 5.184]}, "volume_per_atom_Å3": {"HSE06": 11.37, "DD-r²SCAN": 11.23, "r²SCAN": 11.38}, "bulk_modulus_GPa": {"HSE06": 199, "DD-r²SCAN": 209, "r²SCAN": 196}, "elastic_constants_in_HSE06_GPa": {"C11": 368, "C12": 134, "C13": 96, "C33": 402, "C44": 101, "C66": 117}, "band_gap_eV": {"HSE06": 3.22, "DD-r²SCAN": 3.81, "r²SCAN": 2.37}, "gap_under_pressure_meV_per_GPa": {"HSE06": 38.6, "DD-r²SCAN": 37.6, "r²SCAN": 35.7, "G₀W₀": 46.2}, "dipole_to_add_per_unit_charge_for_the_conduction_band_in_HSE06_eV": [5.9, 5.9, 11.2, 0.0, 0.0, 0.0]}, "states": [{"charge": 3, "net_spin_μB": 0, "structure_in_HSE06": {"point_group_within_0.1_Å": "m", "in_words": "One B has 3 N at 1.52 to 1.53 Å, and lies 0.54 Å from a site of Ga, which in the perfect crystal has 4 neighbours at a mean 1.95 Å. A site of N, which in the perfect crystal has 4 neighbours at a mean 1.95 Å, is empty, with 3 Ga at 2.36 to 2.45 Å and 1 B at 2.49 Å from its middle. The host's other largest moves are Ga by 0.50 Å, Ga by 0.42 Å, Ga by 0.41 Å and N by 0.32 Å.", "nearest_atoms_Å": ["B 1.02 0.59 0.41", "N 1.95 -0.39 -0.28", "N 0.64 1.89 -0.28", "N 0.66 0.38 1.88", "Ga -1.02 -2.83 0.35", "Ga -2.95 0.52 0.35", "Ga -1.03 -0.60 -2.86"]}, "Bader_charges_and_volumes_in_HSE06": "B +2.22 e and 2.6 Å³; the perfect host's Ga +1.69 e and 9.1 Å³; the perfect host's N -1.69 e and 13.7 Å³", "elastic_dipole_eV": {"HSE06": [7.6, 3.0, -8.1, 1.9, 3.4, 3.9], "DD-r²SCAN": [7.8, 3.2, -8.4, 2.0, 3.4, 4.0], "r²SCAN": [8.3, 3.9, -7.8, 1.9, 3.2, 3.8]}, "relaxation_volume_Å3": {"HSE06": 0.6, "DD-r²SCAN": 0.6, "r²SCAN": 1.2}, "relaxation_volume_with_the_Fermi_level_at_the_conduction_band_Å3": {"HSE06": 19.2, "DD-r²SCAN": 18.7, "r²SCAN": 18.3}, "slopes_of_the_formation_energy": {"meV_per_%_of_biaxial_strain": {"(0 0 1)": {"HSE06": -145, "DD-r²SCAN": -151, "r²SCAN": -158}}, "meV_per_%_of_strain_under_uniaxial_stress": {"[1 0 0], [1 1 0]": {"HSE06": -79, "DD-r²SCAN": -81, "r²SCAN": -83}, "[0 1 0]": {"HSE06": 11, "DD-r²SCAN": 10, "r²SCAN": 5}}}}, {"charge": 1, "net_spin_μB": 0, "structure_in_HSE06": {"point_group_within_0.1_Å": "3m", "in_words": "One B has 3 N at 1.52 to 1.53 Å, and lies 0.52 Å from a site of Ga, which in the perfect crystal has 4 neighbours at a mean 1.95 Å. A site of N, which in the perfect crystal has 4 neighbours at a mean 1.95 Å, is empty, with 3 Ga at 1.85 to 1.86 Å and 1 B at 2.47 Å from its middle. The host's other largest moves are N by 0.32 Å, N by 0.32 Å and N by 0.31 Å.", "nearest_atoms_Å": ["B 0.00 0.00 -1.24", "N 1.32 -0.76 -1.33", "N 0.00 1.52 -1.33", "N -1.32 -0.76 -1.34", "Ga 0.00 1.74 1.91", "Ga -1.50 -0.87 1.91", "Ga 1.50 -0.87 1.91"]}, "Bader_charges_and_volumes_in_HSE06": "B +2.23 e and 2.3 Å³", "elastic_dipole_eV": {"HSE06": [-20.4, -20.4, -3.4, 0.0, 0.0, 0.0], "DD-r²SCAN": [-20.9, -20.9, -3.6, 0.0, 0.0, 0.0], "r²SCAN": [-19.8, -19.8, -3.3, 0.0, 0.0, 0.0]}, "relaxation_volume_Å3": {"HSE06": -11.8, "DD-r²SCAN": -11.6, "r²SCAN": -11.6}, "relaxation_volume_with_the_Fermi_level_at_the_conduction_band_Å3": {"HSE06": -5.6, "DD-r²SCAN": -5.6, "r²SCAN": -5.9}, "slopes_of_the_formation_energy": {"meV_per_%_of_biaxial_strain": {"(0 0 1)": {"HSE06": 392, "DD-r²SCAN": 402, "r²SCAN": 380}}, "meV_per_%_of_strain_under_uniaxial_stress": {"[1 0 0], [1 1 0], [0 1 0]": {"HSE06": 133, "DD-r²SCAN": 135, "r²SCAN": 128}}}}], "levels": [{"transition": "(+3/+1)", "notes": ["These charges' lowest forms are different centres, on unlike sites, along unlike axes or with their parts exchanged. So this level and its shifts hold only if the defect can move from one to the other."], "above_the_valence_band_eV": {"HSE06": 0.77, "DD-r²SCAN": 0.91, "r²SCAN": 0.17}, "growth_of_its_distance_from_the_valence_band_meV_per_GPa": {"HSE06": -39, "DD-r²SCAN": -38, "r²SCAN": -40}, "growth_of_its_distance_from_the_conduction_band_meV_per_GPa": {"HSE06": 78, "DD-r²SCAN": 76, "r²SCAN": 76}}], "agreement_of_the_methods": "Each of the defect's volumes and slopes has 3 methods. Of the 11 that aren't close to zero, they agree on every sign, and their range is a median 5% of the largest size. They agree on the order of the charges' volumes.", "series_in_HSE06": {"hydrostatic_pressure": {"volume_change_%": [-1.5, 0.0, 1.5], "pressure_GPa": [3.09, 0.0, -2.88], "band_gap_eV": [3.341, 3.225, 3.11], "charge_+3": {"change_in_formation_energy_meV": [6, 0, -16], "the_same_at_the_conduction_band_meV": [354, 0, -361], "mean_distance_from_B_to_its_3_nearest_N_Å": [1.516, 1.522, 1.528], "mean_distance_from_an_empty_site_of_N_to_its_neighbours_Å": [2.391, 2.415, 2.438]}, "charge_+1": {"change_in_formation_energy_meV": [-230, 0, 210], "the_same_at_the_conduction_band_meV": [-114, 0, 95], "mean_distance_from_B_to_its_3_nearest_N_Å": [1.52, 1.526, 1.532], "mean_distance_from_an_empty_site_of_N_to_its_neighbours_Å": [1.991, 2.013, 2.035]}, "(+3/+1)_between_different_centres_above_the_valence_band_eV": [0.651, 0.769, 0.882]}, "biaxial_strain_on_(0 0 1)": {"strain_%": [-2.0, -1.0, 0.0, 1.0, 2.0], "stress_GPa": [-9.77, -4.71, 0.0, 4.37, 8.4], "volume_change_per_unit_strain": 1.52, "band_gap_eV": [3.321, 3.282, 3.225, 3.094, 2.944], "rise_of_the_valence_top_beyond_its_mean_slope_meV": [15, 4, 0, 62, 137], "charge_+3": {"change_in_formation_energy_meV": [261, 138, 0, 22, 49], "the_same_at_the_conduction_band_meV": [549, 310, 0, -371, -794], "mean_distance_from_B_to_its_3_nearest_N_Å": [1.511, 1.517, 1.522, 1.527, 1.531], "mean_distance_from_an_empty_site_of_N_to_its_neighbours_Å": [2.361, 2.388, 2.415, 2.442, 2.47]}, "charge_+1": {"change_in_formation_energy_meV": [-840, -405, 0, 434, 841], "the_same_at_the_conduction_band_meV": [-744, -348, 0, 303, 560], "mean_distance_from_B_to_its_3_nearest_N_Å": [1.507, 1.517, 1.526, 1.536, 1.545], "mean_distance_from_an_empty_site_of_N_to_its_neighbours_Å": [1.981, 1.996, 2.013, 2.031, 2.05]}, "(+3/+1)_between_different_centres_above_the_valence_band_eV": [0.218, 0.497, 0.769, 0.974, 1.165]}, "uniaxial_stress_along_[1 0 0]_unless_another_is_named": {"strain_%": [-1.0, 0.0, 1.0], "stress_GPa": [-3.15, 0.0, 3.02], "volume_change_per_unit_strain": 0.52, "band_gap_eV": [3.206, 3.225, 3.166], "rise_of_the_valence_top_beyond_its_mean_slope_meV": [39, 0, 36], "charge_+3": {"direction": ["[0 1 0]", null, "[1 0 0]"], "change_in_formation_energy_meV": [99, 0, 20], "the_same_at_the_conduction_band_meV": [42, 0, -157], "mean_distance_from_B_to_its_3_nearest_N_Å": [1.519, 1.522, 1.523], "mean_distance_from_an_empty_site_of_N_to_its_neighbours_Å": [2.407, 2.415, 2.425]}, "charge_+1": {"change_in_formation_energy_meV": [-99, 0, 164], "the_same_at_the_conduction_band_meV": [-118, 0, 105], "mean_distance_from_B_to_its_3_nearest_N_Å": [1.523, 1.526, 1.529], "mean_distance_from_an_empty_site_of_N_to_its_neighbours_Å": [2.008, 2.013, 2.019]}, "(+3/+1)_between_different_centres_above_the_valence_band_eV": [0.67, 0.769, 0.841]}}, "run_times": ["HSE06 relaxation and search for lower states of the perfect supercell, in the DFT code (156 atoms): 30 s on one H200.", "HSE06 relaxation and search for lower states, in the DFT code, 2 runs (155 atoms): 29 to 45 s each on one H200.", "HSE06 relaxations and searches for lower states under strain of the perfect supercell, in the DFT code, 4 runs (156 atoms): 46 to 88 s each on one H200.", "HSE06 relaxations and searches for lower states under strain, in the DFT code (155 atoms): 179 s on one H100.", "HSE06 relaxations and searches for lower states under strain, in the DFT code (155 atoms): 212 s on one H200.", "DD-r²SCAN relaxation and search for lower states of the perfect supercell, in the DFT code (156 atoms): 40 s on one H200.", "DD-r²SCAN relaxation and search for lower states, in the DFT code, 2 runs (155 atoms): 37 to 38 s each on one H200.", "r²SCAN relaxation and search for lower states of the perfect supercell, in the DFT code (156 atoms): 181 s on 8 vCPUs (AMD EPYC).", "r²SCAN relaxation and search for lower states, in the DFT code, 2 runs (155 atoms): 113 to 122 s each on 8 vCPUs (AMD EPYC)."]}